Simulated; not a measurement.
{"formula": "Ca2Ni2Au", "space_group": "Immm", "property": "orbital make-up of the electronic states", "method": {"name": "r²SCAN, with Löwdin's projections of the states", "program": "our DFT code", "known_error": "In our tests on 61 crystals, our DFT code and VASP agreed within 0.05 eV on a centre and 1 point on a share nine times in ten, but another choice of orbitals often changes a share by 10 to 60% of itself, and typically moves a centre by 0.1 eV, or by 0.3 for an early metal's d and 0.7 for a metal's p."}, "notes": ["Our DFT code projects the states on free atoms' orbitals, made orthogonal by Löwdin's method, and our own script averages over energy, so counts and shares are approximate.", "A shell's centre is the mean energy of the middle 80% of its filled states, over all its element's atoms, and its marks are the means around their 10% and 90% points. Its count includes its share of the bonds, so a formally empty shell has one too.", "Energies are from the Fermi level, and states are counted down to −12 eV. A shell may have gaps between its marks, so its centre is a mean and needn't be a level. Weight in a distant band can pull a mark far out, and the centre too.", "Densities of states are of both spins, and are converged to about 5%, except beside narrow peaks and in dips. Those at the Fermi level are averaged over about 0.1 eV, so beside a steep edge they take in its tail.", "The rest of the states lies in shells that aren't named, such as most elements' outer s, or in no orbital, as between the atoms. Most metals' empty p shells aren't projected on, so their neighbours' counts and shares take in part of that weight.", "The empty d shell of Ca is projected on for the shares, and not for the counts.", "The d shell of Ca is wide enough to take in part of the neighbours' states, so its weight at the Fermi level can be too high.", "These states are calculated without spin–orbit coupling, which would split Au 5d."], "structure": {"cell": {"a": 4.344, "b": 5.174, "c": 8.551}, "sites": [["Ca", "4i", 0, 0, 0.2996], ["Ni", "4g", 0, 0.271, 0], ["Au", "2b", 0, 0.5, 0.5]], "relaxed_in": "r²SCAN", "starting_structure": "a guess, made by putting other elements into a known structure and scaling its cell"}, "values": {"filled_shells": {"Ni 3d": {"electrons_per_atom": 9.1, "centre_eV": -1.44, "lower_mark_eV": -2.4, "upper_mark_eV": -0.7}, "Au 5d": {"electrons_per_atom": 9.8, "centre_eV": -5.04, "lower_mark_eV": -5.5, "upper_mark_eV": -4.0}}, "states_at_the_fermi_level_per_eV_per_atom": 0.45, "mean_states_per_eV_per_atom_in_ranges_from_the_fermi_level": {"−1.5 to 0 eV": 1.57, "−0.3 to 0 eV": 0.49, "0 to 0.3 eV": 0.49, "0 to 1.5 eV": 0.57}, "shares_at_the_fermi_level_percent": {"Ni 3d": 48, "Ca 3d": 16, "Au 5d": 5, "the rest": 30}, "states_at_the_fermi_level_per_eV_per_atom_of_its_element": {"Ca 3d": 0.19, "Ni 3d": 0.55, "Au 5d": 0.12}}, "ground_state": {"method": "r²SCAN", "program": "our DFT code", "energy_above_hull_meV_per_atom": 85, "magnetic_order": "none"}, "notes_on_the_results": {"notes": ["Within 1.5 eV of the Fermi level the density of states, per eV and atom and averaged over about 0.1 eV, is highest (3.11) at −1.25 eV. It stays above half of that from −2.18 to −0.83 eV, which reaches beyond those 1.5 eV. Within 1.5 eV of the Fermi level it is lowest (0.45) at the Fermi level."]}, "run_times": {"this_property": ["Our DFT code, r²SCAN single point with density of states, 2 runs (5 atoms, 9×9×9 k-mesh, 17×17×17 k-mesh for the density of states): 17 s each on 16 vCPUs (AMD EPYC).", "Of these, the runs added for the analysis of the shells (methods run: r²SCAN) used 4.5 vCPU-minutes.", "Of these, the runs added for the analysis of the Fermi level (methods run: r²SCAN) used 4.5 vCPU-minutes.", "A calculation may also rest on runs that weren't added for it."]}}